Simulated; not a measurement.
{"formula": "Ti2RuGa3", "space_group": "P6_3/mmc", "property": "magnetic ground state among collinear orders", "method": {"name": "r²SCAN", "program": "dft", "known_error": "On metals with no moment on V to Ni or in an f shell in our tests, it told rightly whether a magnet has a net moment or is an antiferromagnet in 4 of 7, gave moments to 7 of 18 that have no magnetic order, and made weak magnets' moments several times too large. Its competing phases and elements may have used any of our builds. Put on one zero, their energies agreed within 0.13 meV per atom in nine of ten, but about one magnetic run in fifty ended in another state."}, "notes": ["The moments are spins alone, and a site's is that within a sphere whose radius is about 0.4 of its atom's shortest bond."], "caution": "Some of these results are doubtful; see the notes after them.", "values": {"magnetic_order": "antiferromagnetic", "kind_of_order_is_decided_in_this_method": false, "net_moment_μB_per_formula_unit": 0.0, "site_moments_μB": {"Ti": [0.32, -0.32]}, "list_of_orders": [{"order": "parallel spins", "energy_meV_per_magnetic_atom": 0}, {"order": "the ground state's order (spins opposed in 1/3 of the Ti–Ti pairs at 3.06 Å and none at 3.16 Å)", "energy_meV_per_magnetic_atom": 2.6}, {"order": "spins opposed in 1/3 of the Ti–Ti pairs at 3.06 Å and all at 3.16 Å", "energy_meV_per_magnetic_atom": 4.4}, {"order": "no moments", "energy_meV_per_magnetic_atom": 6.8}]}, "structure": {"cell": {"a": 5.062, "c": 8.163}, "sites": [["Ti", "4f", "1/3", "2/3", 0.0533], ["Ru", "2a", 0, 0, 0], ["Ga", "6h", 0.8302, 0.6604, 0.25]], "relaxed_in": "r²SCAN", "starting_structure": "a guess, made by putting other elements into a known structure and scaling its cell"}, "ground_state": {"method": "r²SCAN", "program": "dft", "energy_above_hull_meV_per_atom": 74}, "notes_on_the_results": {"notes": ["By their coarse meshes of k-points, the list's energies can be several meV off.", "The magnetic order is undecided, since the lowest states are too close to rank with confidence. One of them has a net moment of 0.8 μB per formula unit, and the values are for another. Spins are opposed in 1/3 of the Ti–Ti pairs at 3.05 Å and in none at 3.21 Å. The spins form (100) layers 1.5 to 2.9 Å apart, two up and two down. DFT often gives a metal weak moments that the real one lacks, so this one's may not be real.", "This is the lowest state found from ten collinear starts. The list's distances and energies, per Ti, are from rougher runs with fewer k-points, on the structure relaxed from parallel spins. With the two compared states relaxed and with the full k-points, this state lies 0.9 meV per Ti below parallel spins.", "In its magnetic order, a distortion strains the crystal by up to 0.3%, which is averaged out in the structure that is given."]}}